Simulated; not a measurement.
{"formula": "Ba2VSe3F2", "space_group": "Pnma", "property": "magnetic ground state among collinear orders", "method": {"name": "r²SCAN", "program": "dft", "known_error": "On insulators without a U in our tests, it told rightly whether a magnet has a net moment or is an antiferromagnet in 124 of 135, missed measured ordered moments by 0.4 μB on average, and gave an order to 9 of 22 that really have none. Its competing phases and elements may have used any of our builds. Put on one zero, their energies agreed within 0.13 meV per atom in nine of ten, but about one magnetic run in fifty ended in another state."}, "notes": ["The moments are spins alone, and a site's is that within a sphere whose radius is about 0.4 of its atom's shortest bond.", "A label such as Se1 counts that element's sites, in the structure's order."], "caution": "Some of these results are doubtful; see the notes after them.", "structure": {"cell": {"a": 6.339, "b": 19.256, "c": 6.505}, "sites": [["Ba", "8d", 0.2485, 0.0739, 0.0051], ["V", "4c", 0.3448, 0.25, 0.4016], ["Se", "4c", 0.2249, 0.25, 0.054], ["Se", "8d", 0.249, 0.1416, 0.5182], ["F", "8d", -0.0001, 0.0005, 0.7486]], "relaxed_in": "r²SCAN", "starting_structure": "a guess, made by putting other elements into another crystal's structure, and relaxing or resizing it with learned potentials"}, "values": {"magnetic_order": "ferromagnetic", "kind_of_order_is_decided_in_this_method": false, "net_moment_μB_per_formula_unit": 1.0, "magnetisation_T": 0.059, "site_moments_μB": {"V": 1.08, "Se1": -0.06, "Se2": -0.05}, "list_of_orders": [{"order": "parallel spins", "energy_meV_per_magnetic_atom": 0}, {"order": "spins opposed in none of the V–V pairs at 3.73 Å, none at 5.53 Å and half at 9.91 Å", "energy_meV_per_magnetic_atom": 0.0}, {"order": "spins opposed in none of the V–V pairs at 3.73 Å, none at 5.53 Å and all at 9.91 Å", "energy_meV_per_magnetic_atom": 0.0}, {"order": "spins opposed in none of the V–V pairs at 3.73 Å, all at 5.53 Å and half at 9.91 Å", "energy_meV_per_magnetic_atom": 0.2}, {"order": "spins opposed in all of the V–V pairs at 3.73 Å, all at 5.53 Å and none at 9.91 Å (0.9 μB on V)", "energy_meV_per_magnetic_atom": 36}]}, "ground_state": {"method": "r²SCAN", "program": "dft", "energy_above_hull_meV_per_atom": 0}, "notes_on_the_results": {"notes": ["By their coarse meshes of k-points, the list's energies can be several meV off.", "The magnetic order is undecided, since the lowest states are too close to rank with confidence. One of them has opposed spins and no net moment, and the values are for another.", "This is the lowest state found from 17 collinear starts. The list's distances and energies, per V, are from rougher runs with fewer k-points, on the structure relaxed from parallel spins. The list leaves out further states, from +17.9 up.", "Without a U, the gap in r²SCAN of a compound with moments on an open d shell can be several times too narrow."]}}